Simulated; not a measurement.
{"material": "Cmcm TiSi₂(010) on I-42d AgInTe₂(110)", "family": "metals on semiconductors and insulators", "design": {"substrate": "AgInTe2", "film": "TiSi2 Cmcm", "fit": 1}, "method": "One abrupt interface between two stoichiometric slabs in vacuum, at 0 K, with the film strained to the substrate. Indices are on the axes of each space group's standard setting. Each crystal was relaxed beforehand in r²SCAN+rVV10 in VASP. The learned potential PET-MAD ranked its faces and endings, and with D3 chose the arrangement, and but for magnetic metals and some other magnets set the film's thinning and inner displacements and each slab's far face, which DFT holds as they are. r²SCAN+rVV10 in our DFT code (PAW, 480 eV, dipole correction) relaxed up to 6 Å on each side of the interface, and the same atoms of each slab alone, for up to three pairs of endings. The values are those of the pair with the highest work of separation less the cost of its two cuts, which is the potential's less what the bare slabs gain in DFT. Band edges are those of the unstrained bulk crystals in HSE06, plus any spin–orbit shift from r²SCAN in VASP, lined up by the atoms' potentials in each slab's middle, and followed to the interface along any field there.", "check_against_measurements": {"summary": "The barriers were compared with published measurements on 249 pairs, whatever face was measured and with a pair's two barriers related by its measured gap, and were 0.45 eV off for electrons and 0.53 for holes (root mean square), with the largest misses on wide gaps. Their differences between two substrates under one metal beat predicting none, though for electrons only narrowly without the gaps of over 5 eV, but those between two metals on one substrate didn't: they were 0.44 eV off against 0.38, though 70% of those measured at 0.2 eV or more had the right sign. The works were compared with those of 62 pairs, mostly from liquid drops on ceramics or glass and then raised by 28% (the median by which the solid metals' calculated surface energies exceed their liquids' measured surface tensions), and were 0.76 J/m² too high on average, most of all on nitrides, SiC and diamond, and their differences were worse than predicting none (1.04 against 0.54 J/m²). The dipole is unchecked. Where two metals' barriers were calculated to differ by 0.65 eV or more, the measured difference was typically a third of that, so a ranking of metals is the calculation's, and may not hold in real contacts. The 25 electron barriers that were calculated at 0.6 eV or less, with 1.5 eV or more for holes, were 0.5 eV too low on average. About a fifth of the library was added after this comparison: most of its magnets, ordered alloys and semimetals, every crystal of over 24 atoms, and those with Pr, Nd or a noble gas. Eleven electron barriers with those metals, seven of them Cr's, were then 0.77 eV off, or 0.43 without Cr on BN, which was 2.2 eV too low. Three more were stopped unfinished.", "properties": {"electron barrier": {"bar": "missed, with an error in a change of substrate of 0.63 eV, against a bar of 0.40 and 1.31 for predicting no change", "least_change_taken_as_resolved": "0.65 eV"}, "hole barrier": {"bar": "missed, with an error in a change of substrate of 0.80 eV, against a bar of 0.40 and 1.71 for predicting no change", "least_change_taken_as_resolved": "0.8 eV"}}, "failed": {"a barrier's change between two metals on one substrate": "an error of 0.44 eV, against a bar of 0.40 and 0.38 for predicting no change", "work of separation": "an error in a change of 1.04 J/m², against a bar of 0.45 and 0.54 for predicting no change"}}, "known_limit": "Against measurements of liquid metals on crystals with a gap, this method's works of separation did worse than predicting no change. They are those of ideal, clean faces, and can be many times the measured ones, above all on diamond, SiC and nitrides. Our DFT code often warns that a k-mesh, which is shifted off Γ, lacks the crystal's symmetry. For 107 bulk crystals with that warning, the HSE06 gaps were within 0.1 eV of VASP's. Its effect on the slabs is untested.", "warnings": ["Nothing tests how far the two crystals would react in time, or whether this interface could be grown. Other faces, endings or oxygen contents can give very different values."], "caution": "Some of these results are doubtful; see the notes after them.", "substrate": {"formula": "AgInTe2", "space_group": "I-42d", "lattice_lengths_A": [6.496, 6.496, 12.691], "face": "(110)", "cells_in_the_ending": 1, "outer_planes_before_relaxing": "AgInTe₂, AgInTe₂ at 2.3 Å", "on_the_relaxed_bare_face": "each element's outermost atom lies at a depth of 0.0 Å for Te, 1.1 Å for In and 1.2 Å for Ag", "hse06_gap_eV": 0.8, "r2scan_rvv10_gap_without_spin_orbit_coupling_eV": 0.55, "spin_orbit_coupling_included": true, "bare_ionisation_energy_eV": 5.24, "bare_electron_affinity_eV": 4.44}, "film": {"formula": "TiSi2", "space_group": "Cmcm", "lattice_lengths_A": [3.522, 13.501, 3.563], "face": "(010)", "cells_in_the_ending": 1, "outer_planes_before_relaxing": "Ti, Si at 0.6 Å, Si at 2.2 Å, Ti at 2.8 Å", "on_the_relaxed_bare_face": "each element's outermost atom lies at a depth of 0.0 Å for Ti and 0.2 Å for Si", "note": "The lattice lengths are the unstrained crystal's, and the bare levels the strained film's.", "bare_work_function_eV": 3.65}, "fit": "9 cells of TiSi₂(010) on 2 of AgInTe₂(110), with [201] along [1-11], in 116.6 Å² and 188 atoms; the film is strained by +4.3% and −1.0% in the plane and −0.7% along its normal", "values": {"electron_barrier_eV": 0.14, "hole_barrier_eV": 0.66, "work_of_separation_J_per_m2": 1.36, "shortest_distance_across_A": 2.58, "interface_dipole_eV": -0.94}, "standard_errors": {"electron_barrier_eV": 0.2, "hole_barrier_eV": 0.2, "interface_dipole_eV": 0.2}, "definitions": {"electron_barrier_eV": "The substrate's conduction edge less the Fermi level.", "hole_barrier_eV": "The Fermi level less the substrate's valence edge.", "work_of_separation_J_per_m2": "The energy to part the interface into two relaxed slabs, with the film still strained.", "shortest_distance_across_A": "The shortest distance between an atom of the substrate and one of the film.", "interface_dipole_eV": "How far joining raises the film's levels against the substrate's, from where a common vacuum level puts them.", "standard_errors": "Rough allowances for tied endings, a field in a slab, charge in r²SCAN's bands or a semimetal's gap on the k-mesh. They aren't statistical, and leave out the method's own error."}, "search": ["the learned potential PET-MAD, with D3's dispersion, relaxed 30 placings of 3 pairs of endings, and has a work of separation of 1.44 J/m² for this one", "AgInTe₂ ends, before relaxing and in one cell of its face, in AgInTe₂, AgInTe₂ at 2.3 Å", "TiSi₂ ends, before relaxing and in one cell of its face, in Ti, Si at 0.6 Å, Si at 2.2 Å, Ti at 2.8 Å"], "other_endings": ["in the same DFT with TiSi₂ ending in Si, Ti at 0.6 Å, Si₂ at 2.6 Å, which ranks 0.35 J/m² behind: electron barrier −0.04 eV, hole barrier 0.84 eV, dipole −0.14 eV and work of separation 0.92 J/m², with a bare work function of 4.26 eV for TiSi₂ and Si–Ag nearest across (its joined cell's furthest atom, of In, moved 1.29 Å; less sure, for charge in r²SCAN's own bands, a negative barrier and a rearranged joined cell)", "in the same DFT with TiSi₂ ending in Si₂, Ti at 2.0 Å, Si at 2.6 Å, which ranks 0.50 J/m² behind: electron barrier −0.03 eV, hole barrier 0.83 eV, dipole +0.86 eV and work of separation 0.86 J/m², with a bare work function of 5.27 eV for TiSi₂ and Si–Ag nearest across (its joined cell's furthest atom, of Ag, moved 1.38 Å; less sure, for charge in r²SCAN's own bands, a negative barrier and a rearranged joined cell)"], "bonding": "shortest distance across 2.58 Å (Si–Ag, the film's atom first); contacts within 1.17 times their covalent radii and 0.7 Å of both atoms' shortest: Si–Ag 0.9 per nm² at 2.58 Å, Ti–Te 6.9 per nm² at 2.77–3.38 Å, Ti–In 4.3 per nm² at 2.81–3.43 Å, Ti–Ag 3.4 per nm² at 2.85–3.03 Å, Si–In 0.9 per nm² at 2.87 Å", "structure": {"cell_A": [[7.834, 0.0, 0.0], [2.941, 14.884, 0.0], [0.0, 0.0, 48.0]], "symbols": "Te Ag In Te Te Ag In Te Te Ag In Te Te Ag In Te Te Ag In Te Te Ag In Te Te Ag In Te Te Ag In Te Te Ag In Te Te Ag In Te Te Ag In Te Te Ag In Te Te Ag In Te Te Ag In Te Te Ag In Te Te Ag In Te Te Ag In Te Te Ag In Te Te Ag In Te Te Ag In Te Si Si Ti Si Si Ti Si Si Ti Si Si Ti Si Si Ti Si Si Ti Si Si Ti Si Si Ti Si Si Ti Si Si Ti Si Si Ti Si Si Ti Si Si Ti Si Si Ti Si Si Ti Si Si Ti Si Si Ti Si Si Ti Si Si Ti Si Si Ti Si Si Ti Si Si Ti Si Si Ti Si Si Ti Si Si Ti Si Si Ti Si Si Ti Si Si Ti Si Si Ti Si Si Ti Si Si Ti Si Si Ti Si Si Ti Si Si Ti Si Si Ti Si Si Ti", "substrate_atoms": 80, "positions_from_the_learned_potential_A": [[3.86, 2.85, 7.11], [8.75, 7.6, 7.86], [6.21, 4.16, 7.81], [6.59, 6.55, 6.61], [2.86, 6.51, 9.44], [3.22, 14.59, 9.13], [2.59, 3.72, 9.43], [7.85, 2.61, 9.44], [6.66, 6.5, 11.66], [6.61, 3.72, 11.68], [3.92, 0.0, 11.68], [3.99, 2.81, 11.7], [7.91, 2.81, 13.96], [2.69, 3.72, 13.98], [0.0, 0.0, 13.98], [2.74, 6.5, 14.0], [3.97, 2.77, 16.26], [3.92, 0.0, 16.28], [6.61, 3.72, 16.28], [6.68, 6.53, 16.3], [2.77, 6.53, 18.55], [0.0, 0.0, 18.57], [2.69, 3.72, 18.57], [7.88, 2.77, 18.59], [6.66, 6.5, 20.85], [6.61, 3.72, 20.87], [3.92, 0.0, 20.87], [3.99, 2.81, 20.89], [7.91, 2.81, 23.15], [2.69, 3.72, 23.17], [0.0, 0.0, 23.17], [2.74, 6.5, 23.19], [3.88, 2.65, 25.37], [6.65, 14.76, 25.37], [6.42, 3.71, 25.3], [6.57, 6.49, 25.55], [2.46, 6.4, 27.76], [10.47, 14.86, 27.96], [2.8, 3.51, 27.82], [7.76, 2.8, 27.59], [9.25, 10.29, 7.11], [3.36, 0.16, 7.86], [3.77, 11.6, 7.81], [4.14, 13.99, 6.61], [8.25, 13.95, 9.44], [5.67, 7.15, 9.13], [7.97, 11.16, 9.43], [5.4, 10.05, 9.44], [4.21, 13.94, 11.66], [4.16, 11.16, 11.68], [9.3, 7.44, 11.68], [9.38, 10.25, 11.7], [5.46, 10.25, 13.96], [8.08, 11.16, 13.98], [5.39, 7.44, 13.98], [8.13, 13.94, 14.0], [9.35, 10.22, 16.26], [9.3, 7.44, 16.28], [4.16, 11.16, 16.28], [4.24, 13.97, 16.3], [8.15, 13.97, 18.55], [5.39, 7.44, 18.57], [8.08, 11.16, 18.57], [5.44, 10.22, 18.59], [4.21, 13.94, 20.85], [4.16, 11.16, 20.87], [9.3, 7.44, 20.87], [9.38, 10.25, 20.89], [5.46, 10.25, 23.15], [8.08, 11.16, 23.17], [5.39, 7.44, 23.17], [8.13, 13.94, 23.19], [9.49, 10.16, 25.3], [9.17, 7.43, 25.37], [4.29, 11.05, 25.59], [4.05, 13.9, 25.69], [7.81, 13.78, 27.73], [5.37, 6.89, 28.02], [8.94, 11.04, 27.88], [5.96, 9.98, 27.71], [6.2, 1.95, 41.39], [5.39, 4.43, 41.37], [4.62, 2.78, 39.38], [6.96, 3.6, 38.88], [3.04, 3.6, 37.29], [5.38, 4.43, 36.68], [4.62, 2.78, 34.73], [6.96, 3.6, 34.7], [6.18, 1.94, 32.76], [5.38, 4.44, 32.04], [4.62, 2.73, 30.4], [3.76, 5.27, 30.06], [7.72, 5.26, 41.39], [6.91, 7.73, 41.37], [6.14, 6.08, 39.38], [8.48, 6.91, 38.88], [4.56, 6.91, 37.29], [6.9, 7.74, 36.68], [6.15, 6.08, 34.74], [8.49, 6.91, 34.7], [7.72, 5.25, 32.76], [6.92, 7.7, 32.06], [6.15, 6.11, 30.36], [5.32, 8.71, 30.17], [9.24, 8.57, 41.39], [8.44, 11.04, 41.37], [7.67, 9.39, 39.38], [2.17, 10.22, 38.88], [6.09, 10.22, 37.29], [8.43, 11.05, 36.68], [7.67, 9.39, 34.75], [2.17, 10.22, 34.71], [9.24, 8.55, 32.78], [8.41, 11.04, 32.17], [7.72, 9.37, 30.53], [6.85, 11.87, 29.96], [2.93, 11.87, 41.39], [9.96, 14.35, 41.37], [9.19, 12.7, 39.38], [3.69, 13.53, 38.88], [7.61, 13.53, 37.29], [9.95, 14.35, 36.68], [9.19, 12.71, 34.76], [3.7, 13.53, 34.71], [2.93, 11.88, 32.79], [9.95, 14.36, 32.16], [9.19, 12.67, 30.62], [5.42, 0.2, 30.1], [1.52, 0.3, 41.39], [0.71, 2.77, 41.37], [7.77, 1.12, 39.38], [2.28, 1.95, 38.88], [6.2, 1.95, 37.29], [0.7, 2.78, 36.68], [7.77, 1.12, 34.75], [2.28, 1.95, 34.7], [1.52, 0.3, 32.76], [0.68, 2.75, 32.14], [7.75, 1.07, 30.5], [6.97, 3.57, 30.11], [3.04, 3.61, 41.39], [2.23, 6.08, 41.37], [1.46, 4.43, 39.38], [3.8, 5.26, 38.88], [7.72, 5.26, 37.29], [2.23, 6.08, 36.68], [1.46, 4.43, 34.74], [3.81, 5.26, 34.69], [3.05, 3.61, 32.75], [2.23, 6.1, 32.11], [1.44, 4.42, 30.62], [8.57, 6.88, 30.02], [4.57, 6.91, 41.39], [3.76, 9.39, 41.37], [2.99, 7.74, 39.38], [5.33, 8.56, 38.88], [9.24, 8.56, 37.29], [3.75, 9.39, 36.68], [3.0, 7.74, 34.74], [5.33, 8.56, 34.7], [4.58, 6.9, 32.74], [3.76, 9.43, 32.21], [3.01, 7.8, 30.61], [2.21, 10.23, 30.26], [6.09, 10.22, 41.39], [5.28, 12.7, 41.37], [4.51, 11.04, 39.38], [6.85, 11.87, 38.88], [2.93, 11.87, 37.29], [5.27, 12.7, 36.68], [4.52, 11.04, 34.76], [6.85, 11.87, 34.71], [6.1, 10.22, 32.77], [5.28, 12.7, 32.15], [4.5, 11.1, 30.46], [3.68, 13.48, 30.2], [7.61, 13.53, 41.39], [3.86, 1.12, 41.37], [6.04, 14.35, 39.38], [5.43, 0.3, 38.88], [1.52, 0.3, 37.29], [3.86, 1.12, 36.68], [6.04, 14.36, 34.75], [5.43, 0.3, 34.7], [7.6, 13.52, 32.77], [3.86, 1.13, 32.11], [5.99, 14.35, 30.49], [2.24, 1.94, 30.14]], "relaxed_positions_A": [[3.86, 2.85, 7.11], [8.75, 7.6, 7.86], [6.21, 4.16, 7.81], [6.59, 6.55, 6.61], [2.86, 6.51, 9.44], [3.22, 14.59, 9.13], [2.59, 3.72, 9.43], [7.85, 2.61, 9.44], [6.66, 6.5, 11.66], [6.61, 3.72, 11.68], [3.92, 0.0, 11.68], [3.99, 2.81, 11.7], [7.91, 2.81, 13.96], [2.69, 3.72, 13.98], [0.0, 0.0, 13.98], [2.74, 6.5, 14.0], [3.97, 2.77, 16.26], [3.92, 0.0, 16.28], [6.61, 3.72, 16.28], [6.68, 6.53, 16.3], [2.77, 6.53, 18.55], [0.0, 0.0, 18.57], [2.69, 3.72, 18.57], [7.88, 2.77, 18.59], [6.66, 6.5, 20.85], [6.61, 3.72, 20.87], [3.92, 0.0, 20.87], [3.99, 2.81, 20.89], [7.91, 2.81, 23.15], [2.69, 3.72, 23.17], [0.0, 0.0, 23.17], [2.74, 6.5, 23.19], [4.0, 2.72, 25.37], [6.63, 14.86, 25.3], [6.59, 3.77, 25.4], [6.62, 6.57, 25.56], [2.37, 6.38, 27.72], [10.3, 14.63, 27.81], [2.9, 3.53, 27.8], [7.82, 2.59, 27.64], [9.25, 10.29, 7.11], [3.36, 0.16, 7.86], [3.77, 11.6, 7.81], [4.14, 13.99, 6.61], [8.25, 13.95, 9.44], [5.67, 7.15, 9.13], [7.97, 11.16, 9.43], [5.4, 10.05, 9.44], [4.21, 13.94, 11.66], [4.16, 11.16, 11.68], [9.3, 7.44, 11.68], [9.38, 10.25, 11.7], [5.46, 10.25, 13.96], [8.08, 11.16, 13.98], [5.39, 7.44, 13.98], [8.13, 13.94, 14.0], [9.35, 10.22, 16.26], [9.3, 7.44, 16.28], [4.16, 11.16, 16.28], [4.24, 13.97, 16.3], [8.15, 13.97, 18.55], [5.39, 7.44, 18.57], [8.08, 11.16, 18.57], [5.44, 10.22, 18.59], [4.21, 13.94, 20.85], [4.16, 11.16, 20.87], [9.3, 7.44, 20.87], [9.38, 10.25, 20.89], [5.46, 10.25, 23.15], [8.08, 11.16, 23.17], [5.39, 7.44, 23.17], [8.13, 13.94, 23.19], [9.4, 10.31, 25.48], [9.23, 7.58, 25.33], [4.28, 10.98, 25.62], [4.06, 13.88, 25.58], [7.38, 13.8, 27.81], [5.31, 6.65, 28.02], [9.44, 11.81, 27.95], [5.97, 10.01, 27.73], [6.18, 1.96, 41.39], [5.37, 4.44, 41.37], [4.6, 2.79, 39.38], [6.94, 3.61, 38.88], [3.02, 3.61, 37.29], [5.36, 4.44, 36.69], [4.6, 2.79, 34.73], [6.94, 3.62, 34.71], [6.16, 1.96, 32.76], [5.37, 4.44, 32.04], [4.58, 2.76, 30.4], [3.75, 5.3, 30.07], [7.7, 5.27, 41.39], [6.89, 7.74, 41.37], [6.12, 6.09, 39.38], [8.46, 6.92, 38.88], [4.55, 6.92, 37.29], [6.89, 7.75, 36.69], [6.12, 6.09, 34.73], [8.46, 6.92, 34.7], [7.7, 5.26, 32.76], [6.9, 7.73, 32.04], [6.15, 6.08, 30.4], [5.3, 8.65, 30.11], [9.23, 8.58, 41.39], [8.42, 11.05, 41.37], [7.65, 9.4, 39.38], [2.15, 10.23, 38.88], [6.07, 10.23, 37.29], [8.41, 11.06, 36.69], [7.64, 9.39, 34.73], [2.15, 10.23, 34.71], [9.22, 8.56, 32.75], [8.38, 11.01, 32.12], [7.72, 9.36, 30.42], [6.87, 11.85, 29.93], [2.92, 11.88, 41.39], [9.94, 14.36, 41.37], [9.17, 12.71, 39.38], [3.68, 13.54, 38.88], [7.59, 13.54, 37.29], [9.93, 14.36, 36.69], [9.16, 12.71, 34.74], [3.68, 13.53, 34.71], [2.91, 11.89, 32.76], [9.93, 14.38, 32.18], [9.17, 12.7, 30.67], [5.41, 0.24, 30.07], [1.5, 0.31, 41.39], [0.69, 2.78, 41.37], [7.75, 1.13, 39.38], [2.26, 1.96, 38.88], [6.18, 1.96, 37.29], [0.68, 2.79, 36.69], [7.75, 1.14, 34.74], [2.26, 1.96, 34.7], [1.51, 0.31, 32.76], [0.66, 2.77, 32.12], [7.74, 1.06, 30.52], [6.94, 3.56, 30.09], [3.02, 3.62, 41.39], [2.21, 6.09, 41.37], [1.45, 4.44, 39.38], [3.78, 5.27, 38.88], [7.7, 5.27, 37.29], [2.21, 6.09, 36.69], [1.44, 4.44, 34.72], [3.79, 5.26, 34.7], [3.02, 3.62, 32.73], [2.21, 6.11, 32.1], [1.41, 4.43, 30.6], [8.54, 6.9, 30.0], [4.55, 6.92, 41.39], [3.74, 9.4, 41.37], [2.97, 7.75, 39.38], [5.31, 8.57, 38.88], [9.23, 8.57, 37.29], [3.73, 9.4, 36.69], [2.97, 7.74, 34.72], [5.31, 8.56, 34.71], [4.58, 6.91, 32.74], [3.73, 9.42, 32.17], [2.99, 7.79, 30.56], [2.19, 10.23, 30.2], [6.07, 10.23, 41.39], [5.26, 12.71, 41.37], [4.49, 11.05, 39.38], [6.83, 11.88, 38.88], [2.92, 11.88, 37.29], [5.26, 12.71, 36.69], [4.49, 11.05, 34.74], [6.83, 11.88, 34.71], [6.07, 10.23, 32.75], [5.26, 12.72, 32.13], [4.51, 11.08, 30.54], [3.65, 13.49, 30.13], [7.6, 13.54, 41.39], [3.85, 1.13, 41.37], [6.02, 14.36, 39.38], [5.41, 0.31, 38.88], [1.5, 0.31, 37.29], [3.84, 1.13, 36.69], [6.02, 14.37, 34.74], [5.41, 0.31, 34.71], [7.58, 13.52, 32.75], [3.84, 1.15, 32.08], [5.96, 14.38, 30.52], [2.19, 1.95, 30.11]], "largest_force_eV_per_A": 0.056}, "notes_on_the_results": {"warnings": ["The Fermi level has reached r²SCAN's own conduction band, whose carriers hold it back, so the barriers are less sure. The edges are read just behind the relaxed atoms.", "The joined cell has rearranged, moving an atom of In in AgInTe₂ by 1.5 Å, and another search could end elsewhere."]}, "run_times": ["structure search with the learned potential PET-MAD and D3 (188 atoms): 388 s on 16 vCPUs (AMD EPYC).", "r²SCAN+rVV10 potentials and edges of a bulk crystal in our DFT code (8 atoms): 6 s on 16 vCPUs (AMD EPYC).", "HSE06 band edges of a bulk crystal in our DFT code (8 atoms): 16 s on 16 vCPUs (AMD EPYC).", "r²SCAN+rVV10 relaxation of a slab in our DFT code, 7 runs (80 to 188 atoms): 72 to 1,229 s each on 16 vCPUs (AMD EPYC, Intel Xeon).", "r²SCAN+rVV10 single point of a slab in our DFT code, 7 runs (80 to 188 atoms): 52 to 1,153 s each on 16 vCPUs (AMD EPYC, Intel Xeon)."]}